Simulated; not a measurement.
{"material": "P6/mmm TaB₂(0001) on Cmc2₁ Si₂N₂O(110)", "family": "metals on semiconductors and insulators", "design": {"substrate": "Si2N2O", "film": "TaB2", "fit": 1}, "method": "One abrupt interface between two stoichiometric slabs in vacuum, at 0 K, with the film strained to the substrate. Indices are on the axes of each space group's standard setting. Each crystal was relaxed beforehand in r²SCAN+rVV10 in VASP. The learned potential PET-MAD ranked its faces and endings, and with D3 chose the arrangement, and but for magnetic metals and some other magnets set the film's thinning and inner displacements and each slab's far face, which DFT holds as they are. r²SCAN+rVV10 in our DFT code (PAW, 480 eV, dipole correction) relaxed up to 6 Å on each side of the interface, and the same atoms of each slab alone, for up to three pairs of endings. The values are those of the pair with the highest work of separation less the cost of its two cuts, which is the potential's less what the bare slabs gain in DFT. Band edges are those of the unstrained bulk crystals in HSE06, plus any spin–orbit shift from r²SCAN in VASP, lined up by the atoms' potentials in each slab's middle, and followed to the interface along any field there.", "check_against_measurements": {"summary": "The barriers were compared with published measurements on 249 pairs, whatever face was measured and with a pair's two barriers related by its measured gap, and were 0.45 eV off for electrons and 0.53 for holes (root mean square), with the largest misses on wide gaps. Their differences between two substrates under one metal beat predicting none, though for electrons only narrowly without the gaps of over 5 eV, but those between two metals on one substrate didn't: they were 0.44 eV off against 0.38, though 70% of those measured at 0.2 eV or more had the right sign. The works were compared with those of 62 pairs, mostly from liquid drops on ceramics or glass and then raised by 28% (the median by which the solid metals' calculated surface energies exceed their liquids' measured surface tensions), and were 0.76 J/m² too high on average, most of all on nitrides, SiC and diamond, and their differences were worse than predicting none (1.04 against 0.54 J/m²). The dipole is unchecked. Where two metals' barriers were calculated to differ by 0.65 eV or more, the measured difference was typically a third of that, so a ranking of metals is the calculation's, and may not hold in real contacts. The 25 electron barriers that were calculated at 0.6 eV or less, with 1.5 eV or more for holes, were 0.5 eV too low on average. About a fifth of the library was added after this comparison: most of its magnets, ordered alloys and semimetals, every crystal of over 24 atoms, and those with Pr, Nd or a noble gas. Eleven electron barriers with those metals, seven of them Cr's, were then 0.77 eV off, or 0.43 without Cr on BN, which was 2.2 eV too low. Three more were stopped unfinished.", "properties": {"electron barrier": {"bar": "missed, with an error in a change of substrate of 0.63 eV, against a bar of 0.40 and 1.31 for predicting no change", "least_change_taken_as_resolved": "0.65 eV"}, "hole barrier": {"bar": "missed, with an error in a change of substrate of 0.80 eV, against a bar of 0.40 and 1.71 for predicting no change", "least_change_taken_as_resolved": "0.8 eV"}}, "failed": {"a barrier's change between two metals on one substrate": "an error of 0.44 eV, against a bar of 0.40 and 0.38 for predicting no change", "work of separation": "an error in a change of 1.04 J/m², against a bar of 0.45 and 0.54 for predicting no change"}}, "known_limit": "Against measurements of liquid metals on crystals with a gap, this method's works of separation did worse than predicting no change. They are those of ideal, clean faces, and can be many times the measured ones, above all on diamond, SiC and nitrides.", "warnings": ["Nothing tests how far the two crystals would react in time, or whether this interface could be grown. Other faces, endings or oxygen contents can give very different values."], "substrate": {"formula": "Si2N2O", "space_group": "Cmc2_1", "lattice_lengths_A": [8.874, 5.489, 4.849], "face": "(110)", "cells_in_the_ending": 1, "outer_planes_before_relaxing": "SiN, O at 0.6 Å, N at 1.2 Å, Si₂ at 1.6 Å", "on_the_relaxed_bare_face": "each element's outermost atom lies at a depth of 0.0 Å for N, 0.4 Å for Si and 0.5 Å for O", "hse06_gap_eV": 6.65, "r2scan_rvv10_gap_without_spin_orbit_coupling_eV": 5.54, "spin_orbit_coupling_included": false, "bare_ionisation_energy_eV": 7.83, "bare_electron_affinity_eV": 1.18}, "film": {"formula": "TaB2", "space_group": "P6/mmm", "lattice_lengths_A": [3.082, 3.082, 3.31], "face": "(0001)", "cells_in_the_ending": 1, "outer_planes_before_relaxing": "Ta, B₂ at 1.7 Å", "on_the_relaxed_bare_face": "each element's outermost atom lies at a depth of 0.0 Å for Ta and 1.5 Å for B", "note": "The lattice lengths are the unstrained crystal's, and the bare levels the strained film's.", "bare_work_function_eV": 4.9}, "fit": "6 cells of TaB₂(0001) on 2 of Si₂N₂O(110), with [1-100] along [1-10], in 50.6 Å² and 152 atoms; the film is strained by +4.9% and −2.3% in the plane and −0.8% along its normal", "values": {"electron_barrier_eV": 3.17, "hole_barrier_eV": 3.48, "work_of_separation_J_per_m2": 2.63, "shortest_distance_across_A": 2.05, "interface_dipole_eV": 0.55}, "standard_errors": {}, "definitions": {"electron_barrier_eV": "The substrate's conduction edge less the Fermi level.", "hole_barrier_eV": "The Fermi level less the substrate's valence edge.", "work_of_separation_J_per_m2": "The energy to part the interface into two relaxed slabs, with the film still strained.", "shortest_distance_across_A": "The shortest distance between an atom of the substrate and one of the film.", "interface_dipole_eV": "How far joining raises the film's levels against the substrate's, from where a common vacuum level puts them."}, "search": ["the learned potential PET-MAD, with D3's dispersion, relaxed 32 placings of 2 pairs of endings, and has a work of separation of 2.64 J/m² for this one", "Si₂N₂O ends, before relaxing and in one cell of its face, in SiN, O at 0.6 Å, N at 1.2 Å, Si₂ at 1.6 Å", "TaB₂ ends, before relaxing and in one cell of its face, in Ta, B₂ at 1.7 Å"], "other_endings": ["in the same DFT with TaB₂ ending in B₂, Ta at 1.7 Å, which ranks 0.91 J/m² behind: electron barrier 4.28 eV, hole barrier 2.37 eV, dipole +0.85 eV and work of separation 1.70 J/m², with a bare work function of 6.30 eV for TaB₂ and B–N nearest across (its joined cell's furthest atom, of B, moved 0.38 Å)"], "bonding": "shortest distance across 2.05 Å (Ta–N, the film's atom first); contacts within 1.17 times their covalent radii and 0.7 Å of both atoms' shortest: Ta–N 7.9 per nm² at 2.05–2.78 Å, Ta–Si 7.9 per nm² at 2.49–2.79 Å, Ta–O 4.0 per nm² at 2.49–2.62 Å", "structure": {"cell_A": [[0.0, 5.217, 0.0], [-9.698, 0.0, 0.0], [0.0, 0.0, 44.8]], "symbols": "N Si O N Si Si N O Si N N Si O N Si Si N O Si N N Si O N Si Si N O Si N N Si O N Si Si N O Si N N Si O N Si Si N O Si N N Si O N Si Si N O Si N N Si O N Si Si N O Si N N Si O N Si Si N O Si N B B Ta B B Ta B B Ta B B Ta B B Ta B B Ta B B Ta B B Ta B B Ta B B Ta B B Ta B B Ta B B Ta B B Ta B B Ta B B Ta B B Ta B B Ta B B Ta B B Ta B B Ta B B Ta B B Ta B B Ta", "substrate_atoms": 80, "positions_from_the_learned_potential_A": [[-4.12, 2.26, 7.23], [-2.62, 2.62, 7.64], [-2.03, 4.1, 7.75], [-1.67, 1.46, 8.38], [-9.67, 1.68, 8.63], [-2.42, 0.01, 8.91], [-4.1, 0.19, 9.19], [-4.63, 2.77, 9.86], [-0.0, 4.31, 10.31], [-1.68, 4.71, 10.37], [-4.1, 4.51, 11.85], [-2.43, 4.88, 11.91], [-2.17, 1.17, 12.44], [-1.68, 3.77, 13.0], [-0.0, 4.01, 13.32], [-2.43, 2.33, 13.56], [-4.1, 2.56, 13.87], [-4.59, 5.16, 14.44], [-0.0, 1.45, 14.97], [-1.68, 1.84, 15.04], [-4.1, 1.61, 16.51], [-2.43, 1.99, 16.58], [-2.17, 3.5, 17.11], [-1.68, 0.89, 17.67], [-0.0, 1.12, 17.99], [-2.43, 4.66, 18.23], [-4.1, 4.89, 18.54], [-4.59, 2.27, 19.1], [-9.69, 3.78, 19.64], [-1.67, 4.14, 19.67], [-4.11, 3.96, 21.15], [-2.43, 4.32, 21.18], [-2.11, 0.62, 21.64], [-1.69, 3.21, 22.26], [-0.04, 3.44, 22.65], [-2.46, 1.75, 22.74], [-4.16, 1.85, 22.96], [-4.31, 4.48, 23.75], [-0.13, 0.98, 24.29], [-1.77, 1.4, 24.22], [-8.97, 2.26, 7.23], [-7.47, 2.62, 7.64], [-6.88, 4.1, 7.75], [-6.52, 1.46, 8.38], [-4.82, 1.68, 8.63], [-7.27, 0.01, 8.91], [-8.95, 0.19, 9.19], [-9.48, 2.77, 9.86], [-4.85, 4.31, 10.31], [-6.53, 4.71, 10.37], [-8.95, 4.51, 11.85], [-7.28, 4.88, 11.91], [-7.02, 1.17, 12.44], [-6.52, 3.77, 13.0], [-4.85, 4.01, 13.32], [-7.27, 2.33, 13.56], [-8.95, 2.56, 13.87], [-9.44, 5.16, 14.44], [-4.85, 1.45, 14.97], [-6.52, 1.84, 15.04], [-8.95, 1.61, 16.51], [-7.27, 1.99, 16.58], [-7.02, 3.5, 17.11], [-6.52, 0.89, 17.67], [-4.85, 1.12, 17.99], [-7.27, 4.66, 18.23], [-8.95, 4.89, 18.54], [-9.44, 2.27, 19.1], [-4.86, 3.78, 19.62], [-6.54, 4.17, 19.73], [-8.95, 3.95, 21.21], [-7.27, 4.31, 21.29], [-7.03, 0.6, 21.86], [-6.52, 3.22, 22.45], [-4.82, 3.38, 22.6], [-7.23, 1.72, 23.02], [-8.92, 2.03, 23.25], [-9.65, 4.58, 23.85], [-4.75, 0.8, 24.21], [-6.48, 1.07, 24.49], [-0.3, 1.07, 37.57], [-1.91, 0.18, 37.57], [-0.3, 4.54, 35.96], [-0.3, 1.06, 34.34], [-1.92, 0.19, 34.34], [-0.3, 4.54, 32.71], [-0.3, 1.06, 31.07], [-1.92, 0.19, 31.07], [-0.3, 4.54, 29.42], [-0.3, 1.05, 27.78], [-1.91, 0.18, 27.73], [-0.22, 4.47, 26.28], [-3.53, 1.07, 37.57], [-5.15, 0.18, 37.57], [-3.53, 4.54, 35.96], [-3.53, 1.06, 34.34], [-5.15, 0.19, 34.34], [-3.53, 4.54, 32.71], [-3.53, 1.06, 31.07], [-5.15, 0.19, 31.07], [-3.52, 4.54, 29.42], [-3.52, 1.06, 27.77], [-5.15, 0.19, 27.82], [-3.61, 4.5, 26.26], [-1.91, 3.68, 37.57], [-3.53, 2.79, 37.57], [-1.91, 1.93, 35.96], [-1.92, 3.67, 34.34], [-3.53, 2.8, 34.34], [-1.92, 1.93, 32.71], [-1.92, 3.67, 31.07], [-3.53, 2.8, 31.07], [-1.92, 1.92, 29.42], [-1.92, 3.67, 27.78], [-3.51, 2.8, 27.8], [-1.91, 1.94, 26.2], [-6.76, 1.07, 37.57], [-8.38, 0.18, 37.57], [-6.76, 4.54, 35.96], [-6.76, 1.06, 34.34], [-8.38, 0.19, 34.34], [-6.76, 4.54, 32.71], [-6.76, 1.06, 31.07], [-8.38, 0.19, 31.07], [-6.77, 4.55, 29.44], [-6.78, 1.08, 27.84], [-8.38, 0.2, 27.8], [-6.77, 4.58, 26.3], [-5.15, 3.68, 37.57], [-6.76, 2.79, 37.57], [-5.15, 1.93, 35.96], [-5.15, 3.67, 34.34], [-6.76, 2.8, 34.34], [-5.15, 1.93, 32.71], [-5.15, 3.67, 31.07], [-6.76, 2.8, 31.07], [-5.14, 1.93, 29.43], [-5.16, 3.69, 27.83], [-6.78, 2.82, 27.85], [-5.21, 1.95, 26.35], [-8.38, 3.68, 37.57], [-0.3, 2.79, 37.57], [-8.38, 1.93, 35.96], [-8.38, 3.67, 34.34], [-0.3, 2.8, 34.34], [-8.38, 1.93, 32.71], [-8.38, 3.67, 31.07], [-0.3, 2.8, 31.07], [-8.39, 1.93, 29.43], [-8.37, 3.67, 27.83], [-0.31, 2.78, 27.8], [-8.33, 1.95, 26.27]], "relaxed_positions_A": [[-4.12, 2.26, 7.23], [-2.62, 2.62, 7.64], [-2.03, 4.1, 7.75], [-1.67, 1.46, 8.38], [-9.67, 1.68, 8.63], [-2.42, 0.01, 8.91], [-4.1, 0.19, 9.19], [-4.63, 2.77, 9.86], [-0.0, 4.31, 10.31], [-1.68, 4.71, 10.37], [-4.1, 4.51, 11.85], [-2.43, 4.88, 11.91], [-2.17, 1.17, 12.44], [-1.68, 3.77, 13.0], [-0.0, 4.01, 13.32], [-2.43, 2.33, 13.56], [-4.1, 2.56, 13.87], [-4.59, 5.16, 14.44], [-0.0, 1.45, 14.97], [-1.68, 1.84, 15.04], [-4.1, 1.61, 16.51], [-2.43, 1.99, 16.58], [-2.17, 3.5, 17.11], [-1.68, 0.89, 17.67], [-0.0, 1.12, 17.99], [-2.43, 4.66, 18.23], [-4.1, 4.89, 18.54], [-4.59, 2.27, 19.1], [-9.69, 3.78, 19.65], [-1.67, 4.15, 19.67], [-4.11, 3.95, 21.15], [-2.43, 4.32, 21.19], [-2.11, 0.62, 21.66], [-1.69, 3.21, 22.26], [-0.04, 3.45, 22.66], [-2.45, 1.75, 22.76], [-4.15, 1.86, 22.99], [-4.29, 4.48, 23.74], [-0.1, 0.99, 24.31], [-1.74, 1.4, 24.24], [-8.97, 2.26, 7.23], [-7.47, 2.62, 7.64], [-6.88, 4.1, 7.75], [-6.52, 1.46, 8.38], [-4.82, 1.68, 8.63], [-7.27, 0.01, 8.91], [-8.95, 0.19, 9.19], [-9.48, 2.77, 9.86], [-4.85, 4.31, 10.31], [-6.53, 4.71, 10.37], [-8.95, 4.51, 11.85], [-7.28, 4.88, 11.91], [-7.02, 1.17, 12.44], [-6.52, 3.77, 13.0], [-4.85, 4.01, 13.32], [-7.27, 2.33, 13.56], [-8.95, 2.56, 13.87], [-9.44, 5.16, 14.44], [-4.85, 1.45, 14.97], [-6.52, 1.84, 15.04], [-8.95, 1.61, 16.51], [-7.27, 1.99, 16.58], [-7.02, 3.5, 17.11], [-6.52, 0.89, 17.67], [-4.85, 1.12, 17.99], [-7.27, 4.66, 18.23], [-8.95, 4.89, 18.54], [-9.44, 2.27, 19.1], [-4.86, 3.79, 19.63], [-6.54, 4.17, 19.73], [-8.95, 3.96, 21.21], [-7.26, 4.33, 21.3], [-7.01, 0.61, 21.86], [-6.51, 3.23, 22.43], [-4.81, 3.38, 22.61], [-7.23, 1.75, 23.02], [-8.92, 2.02, 23.23], [-9.64, 4.59, 23.85], [-4.76, 0.78, 24.23], [-6.47, 1.12, 24.48], [-0.32, 1.04, 37.63], [-1.94, 0.15, 37.63], [-0.32, 4.51, 36.02], [-0.32, 1.03, 34.39], [-1.94, 0.16, 34.39], [-0.32, 4.51, 32.77], [-0.32, 1.03, 31.13], [-1.94, 0.16, 31.13], [-0.33, 4.51, 29.47], [-0.34, 1.02, 27.8], [-1.94, 0.15, 27.75], [-0.25, 4.45, 26.32], [-3.55, 1.04, 37.63], [-5.17, 0.15, 37.63], [-3.55, 4.51, 36.02], [-3.56, 1.03, 34.39], [-5.17, 0.16, 34.39], [-3.56, 4.51, 32.77], [-3.56, 1.03, 31.13], [-5.17, 0.16, 31.13], [-3.54, 4.51, 29.47], [-3.55, 1.03, 27.8], [-5.16, 0.17, 27.85], [-3.65, 4.49, 26.28], [-1.94, 3.65, 37.63], [-3.55, 2.76, 37.63], [-1.94, 1.9, 36.02], [-1.94, 3.64, 34.39], [-3.56, 2.77, 34.39], [-1.94, 1.9, 32.77], [-1.94, 3.64, 31.13], [-3.56, 2.77, 31.13], [-1.93, 1.89, 29.48], [-1.94, 3.65, 27.79], [-3.53, 2.77, 27.83], [-1.93, 1.91, 26.22], [-6.79, 1.04, 37.63], [-8.4, 0.15, 37.63], [-6.79, 4.51, 36.02], [-6.79, 1.03, 34.39], [-8.4, 0.16, 34.39], [-6.79, 4.51, 32.77], [-6.79, 1.03, 31.13], [-8.4, 0.16, 31.13], [-6.79, 4.53, 29.48], [-6.79, 1.03, 27.86], [-8.42, 0.16, 27.84], [-6.78, 4.53, 26.35], [-5.17, 3.65, 37.63], [-6.79, 2.76, 37.63], [-5.17, 1.9, 36.02], [-5.17, 3.64, 34.39], [-6.79, 2.77, 34.39], [-5.17, 1.9, 32.77], [-5.17, 3.64, 31.13], [-6.79, 2.77, 31.13], [-5.16, 1.9, 29.47], [-5.17, 3.66, 27.85], [-6.8, 2.79, 27.89], [-5.23, 1.93, 26.38], [-8.4, 3.65, 37.63], [-0.32, 2.76, 37.63], [-8.4, 1.9, 36.02], [-8.4, 3.64, 34.39], [-0.32, 2.77, 34.39], [-8.4, 1.9, 32.77], [-8.4, 3.64, 31.13], [-0.32, 2.77, 31.13], [-8.41, 1.89, 29.47], [-8.41, 3.65, 27.84], [-0.33, 2.75, 27.84], [-8.37, 1.9, 26.35]], "largest_force_eV_per_A": 0.063}, "run_times": ["structure search with the learned potential PET-MAD and D3 (152 atoms): 290 s on 16 vCPUs (Intel Xeon).", "r²SCAN+rVV10 potentials and edges of a bulk crystal in our DFT code (10 atoms): 12 s on 16 vCPUs (AMD EPYC).", "HSE06 band edges of a bulk crystal in our DFT code (10 atoms): 7 s on 16 vCPUs (AMD EPYC).", "r²SCAN+rVV10 relaxation of a slab in our DFT code, 5 runs (72 to 152 atoms): 58 to 296 s each on 16 vCPUs (AMD EPYC).", "r²SCAN+rVV10 single point of a slab in our DFT code, 5 runs (72 to 152 atoms): 35 to 256 s each on 16 vCPUs (AMD EPYC)."]}